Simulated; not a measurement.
{"formula": "LiCm(CN2)2", "space_group": "P2_1/m", "property": "effective masses", "method": {"name": "r²SCAN without spin–orbit coupling or phonons, as the bare bands' conductivity masses, averaged over each edge's carriers at 300 K", "program": "The DFT code and BoltzTraP2 26.3.1", "known_error": "We have no test on magnets or on bands as narrow as its electrons', whose masses depend strongly on the functional, and whose real carriers often hop as small polarons."}, "notes": ["A carrier's mass is the harmonic mean over directions.", "The distance to the next band is the least at one k-point, among the states within 0.1 eV of the edge.", "The masses are averaged over magnetic domains.", "The moments are held in their order, which a real crystal may have lost at 300 K. Another order, even of nearly the same energy, can halve or double a heavy mass.", "In reality an actinide's 5f bands are much changed by spin–orbit coupling and by correlation, which are left out, so the figures for any edge that is made of them are only a rough guide.", "The remaining notes are on the crystal's structure and ground state.", "Nearly all the compounds of Cm from which the hull is built are copies of like elements' compounds, so a missing competing phase is likelier than usual.", "The gap in r²SCAN is typically 20 to 30% too narrow, by our tests.", "With spin–orbit coupling a gap in r²SCAN is usually too narrow, so it needn't be nearer the real one than the gap without.", "r²SCAN can choose the wrong magnetic order, or give one to a crystal that really has none."], "values": {"electron_mass_mₑ": 7.6, "electron_masses_by_direction_mₑ": {"along b": 3.4, "at 7° from [101]": 15, "at 26° from a": 28}, "electron_density_of_states_mass_mₑ": 10, "effective_density_of_conduction_states_at_300_K_per_cm3": 8.2e+20, "distance_to_the_next_conduction_band_of_its_spin_eV": 0.01, "hole_mass_mₑ": 1.2, "hole_masses_by_direction_mₑ": {"at 6° from the normal to the bc plane": 0.71, "along b": 1.1, "at 6° from c": 5.7}, "hole_density_of_states_mass_mₑ": 1.5, "effective_density_of_valence_states_at_300_K_per_cm3": 4.6e+19, "distance_to_the_next_valence_band_of_its_spin_eV": 0.15}, "structure": {"cell": {"a": 5.404, "b": 3.622, "c": 9.991, "beta": 100.88}, "sites": [["Li", "2e", 0.0852, 0.25, 0.3525], ["Cm", "2e", 0.5272, 0.25, 0.8084], ["C", "2e", 0.7136, 0.25, 0.4708], ["C", "2e", 0.9212, 0.25, 0.1088], ["N", "2e", 0.1471, 0.25, 0.1561], ["N", "2e", 0.6926, 0.25, 0.0666], ["N", "2e", 0.6955, 0.25, 0.3451], ["N", "2e", 0.745, 0.25, 0.5945]], "relaxed_in": "r²SCAN", "starting_structure": "a guess, made by putting other elements into another crystal's structure, with its cell estimated from like compounds, by learned potentials and a fit to DFT's volumes"}, "ground_state": {"method": "r²SCAN", "program": "dft", "energy_above_hull_meV_per_atom": 6, "magnetic_order": "antiferromagnetic"}, "notes_on_the_results": {"notes": ["The magnetic cell is twice as large as the crystal's primitive cell. That folds the bands, so the next band can be the same one, brought from another wavevector."]}, "run_times": {"this_property": ["r²SCAN single point with band energies, 6 runs (32 atoms, 96 k-points, spin-polarised): from 25 s (bands at 71 k-points) to 2.8 min (bands at 320 k-points) on 16 vCPUs, summing to 9.6 min.", "BoltzTraP2, band interpolation and Boltzmann transport (32 atoms, 34 bands, 602 irreducible k-points): 14 s on 4 vCPUs (Intel Xeon).", "Together these used 2.6 vCPU-hours."]}}